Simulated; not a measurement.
{"film": "amorphous In–Ga oxide (In:Ga = 1:5)", "defect": "an added H₂ molecule", "series": "H₂ molecules in amorphous In–Ga oxide (In:Ga = 1:5), from site to site", "method": "Plane-wave PAW DFT in our DFT code, at the one k-point (¼, ¼, ¼) and at the film's own fixed lattice. r²SCAN found the structures, with the middle of a smooth cutoff at 330 eV in the searches and then at 540 eV. HSE06, DD-PBE0 and HISS are single points at those structures, at 510 eV. DD-PBE0 has 1/ε∞ = 0.298 of exact exchange, by the film's calculated ε∞, and HISS is a double range-separated hybrid. An even number of electrons was relaxed without spin, and then tested for a lower magnetic state in r²SCAN, but in the hybrids only at saddles with a narrow gap. \"HSE06, relaxed\" is no single point, but has each structure converged again in HSE06. At each charge DFT relaxed starting structures about the site, and for a full shell that stayed there a learned potential proposed more. The lowest form at the site was taken, which needn't be the lowest in the cell. Where hops were searched, it then settled, step by step, into any lower minimum that it reaches with its electrons kept, either over less than 0.2 eV or, if that minimum is no hop away, by a way no higher than its lowest hop. Values are for the settled form unless they say otherwise. Only intact H₂ was searched, and a split pair may lie lower. Its turning is treated as a harmonic vibration, which is crude in a wide void. A hop moves an O or H by over 1.5 Å to another site, or changes what an H is bonded to. It keeps any trapped electrons at every minimum and saddle on its way, and in r²SCAN has a barrier back of at least 0.15 eV. Its barrier is r²SCAN's highest saddle over the start, with no zero-point energy or correction for images. Where it has several, those within 0.1 eV of that one were tested too, and some lower ones, as where its prefactor is large. Its rate adds the waiting time over any of them that lengthens the wait by a quarter or more in some method. An untested one may still be the slowest. A rate is along that one way, and counts no time in any minimum but the start. A hop's end may fall further. A single hop may be undone, so these aren't the activation energies of diffusion. Climbing-image nudged elastic bands (NEBs) ran towards the likeliest neighbouring minima. A saddle was sought at each hump, and any that converged was relaxed down both sides, until saddles, or NEBs with no hump, joined the two ends, or a few rounds had run. The lowest hops found are given, with each sort of end in turn. Rates are from harmonic transition-state theory with quantum modes and no thermal expansion, times Skodje and Truhlar's tunnelling factor for a parabolic barrier. A prefactor is one saddle's rate divided by exp(−barrier/kT), so it includes the zero-point energy, which the barrier leaves out. Every method's rate has r²SCAN's prefactor, in which any other mode within 15 cm⁻¹ of zero counts as 15. The modes are the whole cell's, at the lower cutoff. Structures and charges are r²SCAN's. In, Ga and Zn count as bonded to O within 2.65, 2.35 and 2.5 Å, and to H within 2.45, 2.2 and 2.25. A bond to O is broken or made if it passes that by 0.15 Å on both sides. Coordinates are in Å from the O, the vacant site, the H or the middle of two H.", "film's_making": "The film is modelled by 8 cubic, periodic and stoichiometric cells of 180 atoms, with no surface and no hydrogen of their own. A learned potential cooled each from a melt, at 10 K/ps from 1,900 to 700 K, at no pressure. r²SCAN relaxed the cells to zero pressure, though a cube keeps a shear stress of about 1 GPa, and aged them: it put a vacancy (neutral, and +2) or a proton at each O, or a hydride beside each metal atom, relaxed, undid that and relaxed again, and kept any form that was over 0.04 eV lower with no O–O or metal–metal bond. A wider search can still find lower ones. A sputtered or ALD film isn't made so, and its structure may differ.", "known_errors": "At 34 sites r²SCAN's search was repeated with twice the effort and another seed. Of their 50 lowest barriers, 37 stayed within 0.05 eV. The rest moved by a median of 24%, and three several-fold, mostly as the defect began in another form. At the full cutoff and with opposite finite differences, 12 hops' r²SCAN prefactors moved by 0.08 of a decade (root mean square; 20%), but the harmonic approximation itself wasn't tested. Converged again in cells eight times as large, in r²SCAN at the lower cutoff, 61 barriers moved by 0.10 eV (root mean square; 12% of their mean), and most where the defect rearranges the film widely. Nine more had saddles whose filled level lay over r²SCAN's conduction edge or within 0.3 eV of it, and at least four of those ionised. Even with their electrons kept at the defect, the nine fell by 25% on average (17% in HSE06 at those structures), and two by over 75%. At the same structures, 31 r²SCAN barriers differed in VASP by 0.05 eV (root mean square; 6%). Against the RPA at the same structures, 36 barriers of defects with H were on average 12% lower in r²SCAN, and 7 to 8% in HSE06 and DD-PBE0, while HISS's scattered by 12%. For 24 of bare vacancies, the root mean square difference was 5% in HSE06 and DD-PBE0, 10% in r²SCAN and 14% in HISS.", "lab_check": "We found no measured barrier or rate that is known to be this defect's, so these values are unchecked. Models of films' anneals and transistors' drift that were built on like calculations have missed their tests against measurements.", "cell": {"atoms": "In12 Ga60 O108", "side_Å": 12.98, "film's_density_g/cm³": 5.5}, "site": "cell 2, site 86, an O that was chosen beside its cell's widest void", "charges": [{"charge": "0", "start": {"hydrogen_is": "H₂", "hydrogen": [{"nearest_O_Å": 2.191, "other_H_Å": 0.743, "Bader_charge_e": 0.02}, {"nearest_O_Å": 2.542, "other_H_Å": 0.743, "Bader_charge_e": -0.03}]}, "search": "33 relaxations at neighbouring places, 28 NEBs and 34 saddles", "hops": [{"hop": "from H₂ to one H on metal and a hydroxyl", "saddles_on_the_way": 2, "H_moves_Å": [2.81, 3.07], "film's_change": {"furthest_move": "O by 1.29 Å", "move_over_0.5_Å": "2 O", "bonds_broken": "1 In–O and 1 Ga–O", "bonds_made": "1 Ga–O"}, "saddle": {"its_unstable_mode_moves_most": "H", "hydrogen": [{"nearest_O_Å": 1.421, "next_O_Å": 2.58, "between_those_O_Å": 2.72, "nearest_O's_metals": "Ga at 1.85 Å (5 O), Ga at 1.87 Å (4 O)", "other_H_Å": 0.884, "Bader_charge_e": 0.33}, {"nearest_O_Å": 2.3, "its_metals": "Ga at 2.03 Å (4 O)", "other_H_Å": 0.884, "Bader_charge_e": -0.37}], "atoms_within_3.5_Å_of_the_moving_H_xyz": "H 0.00 0.00 0.00; H -0.61 -0.55 -0.32; O 1.05 0.73 0.63; Ga 0.61 -2.18 -0.45; Ga 0.99 -0.24 2.23; O 1.09 -1.88 1.39; Ga 1.40 2.40 -0.09; O 1.88 -1.42 -1.49; O -2.45 1.54 0.01; O -0.72 -0.19 3.03; O -0.63 -2.54 -1.87; Ga 3.11 -0.23 -0.88; In -2.74 -1.86 -0.03; O -1.44 -2.78 1.25", "imaginary_wavenumber_cm⁻¹": 447}, "end": {"hydrogen_is": "one H on metal and a hydroxyl", "hydrogen": [{"nearest_O_Å": 0.974, "next_O_Å": 2.46, "between_those_O_Å": 3.31, "nearest_O's_metals": "Ga at 1.92 Å (5 O), Ga at 1.98 Å (4 O)", "other_H_Å": 1.93, "Bader_charge_e": 0.59}, {"nearest_O_Å": 2.415, "its_metals": "Ga at 1.76 Å (4 O), In at 1.98 Å (5 O)", "other_H_Å": 1.93, "Bader_charge_e": -0.48}]}, "end_over_the_start_eV": {"r²SCAN": -0.08, "HSE06": -0.1, "DD-PBE0": -0.1, "HISS": 0.0, "HSE06, relaxed": -0.11}, "barrier_eV": {"r²SCAN": 0.58, "HSE06": 0.66, "DD-PBE0": 0.7, "HISS": 0.84, "HSE06, relaxed": 0.65}, "barrier's_range_across_methods": {"eV": 0.26, "percent_of_their_mean": 38}, "zero-point_change_eV": -0.02, "rates": {"100 °C": {"prefactor_THz": 2.8, "log10_of_the_rate_per_second": {"r²SCAN": 4.6, "HSE06": 3.6, "DD-PBE0": 3.0, "HISS": 1.0, "HSE06, relaxed": 3.6}, "range_in_decades": 3.6, "H's_rate_over_D's": 1.8}, "250 °C": {"prefactor_THz": 1.6, "log10_of_the_rate_per_second": {"r²SCAN": 6.6, "HSE06": 5.9, "DD-PBE0": 5.5, "HISS": 4.1, "HSE06, relaxed": 5.9}, "range_in_decades": 2.5, "H's_rate_over_D's": 1.8}, "400 °C": {"prefactor_THz": 1.1, "log10_of_the_rate_per_second": {"r²SCAN": 7.7, "HSE06": 7.1, "DD-PBE0": 6.8, "HISS": 5.7, "HSE06, relaxed": 7.1}, "range_in_decades": 2.0, "H's_rate_over_D's": 1.7}}}, {"hop": "from H₂ to one H on metal and a hydroxyl", "saddles_on_the_way": 2, "at_the_highest": "a rearrangement on the way", "H_moves_Å": [1.67, 1.17], "film's_change": {"furthest_move": "Ga by 0.77 Å", "move_over_0.5_Å": "1 Ga", "bonds_broken": "2 Ga–O", "bonds_made": "1 Ga–O"}, "saddle": {"its_unstable_mode_moves_most": "H", "hydrogen": [{"nearest_O_Å": 1.006, "next_O_Å": 1.63, "between_those_O_Å": 2.46, "nearest_O's_metals": "Ga at 1.88 Å (4 O), Ga at 1.96 Å (5 O)", "other_H_Å": 2.404, "Bader_charge_e": 0.64}, {"nearest_O_Å": 2.36, "its_metals": "Ga at 1.61 Å (4 O)", "other_H_Å": 2.404, "Bader_charge_e": -0.44}], "atoms_within_3.5_Å_of_the_moving_H_xyz": "H 0.00 0.00 0.00; O -0.73 0.36 -0.59; O 0.22 -1.31 0.94; Ga -1.34 -1.34 -1.11; H 1.12 1.85 -1.06; Ga -1.83 1.61 0.44; In -1.51 -1.39 2.06; O -2.72 0.11 1.24; Ga 1.78 -1.67 1.80; O -0.07 -2.19 -2.11; O -1.23 1.92 2.20; O 2.97 -0.97 0.65; O -2.34 -2.33 0.02; O -0.73 3.34 0.14; O -0.41 0.48 -3.41", "imaginary_wavenumber_cm⁻¹": 61}, "end": {"hydrogen_is": "one H on metal and a hydroxyl", "hydrogen": [{"nearest_O_Å": 0.974, "next_O_Å": 2.01, "between_those_O_Å": 2.73, "nearest_O's_metals": "Ga at 1.87 Å (4 O), In at 2.14 Å (6 O)", "other_H_Å": 2.66, "Bader_charge_e": 0.63}, {"nearest_O_Å": 2.44, "its_metals": "Ga at 1.61 Å (4 O)", "other_H_Å": 2.66, "Bader_charge_e": -0.43}]}, "end_over_the_start_eV": {"r²SCAN": 0.81, "HSE06": 0.76, "DD-PBE0": 0.76, "HISS": 0.83, "HSE06, relaxed": 0.75}, "barrier_eV": {"r²SCAN": 1.13, "HSE06": 1.11, "DD-PBE0": 1.14, "HISS": 1.27}, "barrier's_range_across_methods": {"eV": 0.16, "percent_of_their_mean": 14}, "zero-point_change_eV": 0.06, "rates": {"100 °C": {"prefactor_THz": 1.0, "log10_of_the_rate_per_second": {"r²SCAN": -3.3, "HSE06": -3.0, "DD-PBE0": -3.4, "HISS": -5.1}, "range_in_decades": 2.2, "H's_rate_over_D's": 0.7}, "250 °C": {"prefactor_THz": 1.4, "log10_of_the_rate_per_second": {"r²SCAN": 1.2, "HSE06": 1.5, "DD-PBE0": 1.1, "HISS": -0.1}, "range_in_decades": 1.6, "H's_rate_over_D's": 0.9}, "400 °C": {"prefactor_THz": 1.5, "log10_of_the_rate_per_second": {"r²SCAN": 3.7, "HSE06": 3.9, "DD-PBE0": 3.6, "HISS": 2.7}, "range_in_decades": 1.2, "H's_rate_over_D's": 1.0}}, "notes": ["At the saddle, a run in relaxed HSE06 failed."]}, {"hop": "H₂ moves to another place", "saddles_on_the_way": 1, "H_moves_Å": [3.02, 4.14], "film's_change": {"furthest_move": "O by 0.20 Å"}, "saddle": {"its_unstable_mode_moves_most": "H", "hydrogen": [{"nearest_O_Å": 1.83, "other_H_Å": 0.749, "Bader_charge_e": 0.09}, {"nearest_O_Å": 2.033, "its_metals": "Ga at 2.17 Å (4 O)", "other_H_Å": 0.749, "Bader_charge_e": -0.1}], "atoms_within_3.5_Å_of_the_moving_H_xyz": "H 0.00 0.00 0.00; H 0.15 -0.60 0.43; O 1.54 0.95 -0.93; Ga 1.23 1.54 0.89; O -0.35 1.33 1.77; Ga -1.71 -1.38 -0.67; Ga 1.37 -0.79 -1.71; O -0.91 -1.96 1.04; O -0.09 -1.84 -1.63; O -1.75 1.90 -0.84; O -2.65 -0.33 0.63; Ga -1.88 -0.86 2.25; O 2.59 0.96 1.94; O -2.62 -0.42 -2.11; Ga -3.01 1.47 0.58; O 2.82 -1.74 -0.97", "imaginary_wavenumber_cm⁻¹": 347}, "end": {"hydrogen_is": "H₂", "hydrogen": [{"nearest_O_Å": 2.143, "its_metals": "Ga at 1.93 Å (5 O)", "other_H_Å": 0.761, "Bader_charge_e": -0.18}, {"nearest_O_Å": 1.711, "its_metals": "Ga at 2.13 Å (5 O)", "other_H_Å": 0.761, "Bader_charge_e": 0.17}]}, "end_over_the_start_eV": {"r²SCAN": 0.81, "HSE06": 0.79, "DD-PBE0": 0.78, "HISS": 0.77, "HSE06, relaxed": 0.8}, "barrier_eV": {"r²SCAN": 1.14, "HSE06": 1.12, "DD-PBE0": 1.1, "HISS": 1.06, "HSE06, relaxed": 1.12}, "barrier's_range_across_methods": {"eV": 0.08, "percent_of_their_mean": 7}, "zero-point_change_eV": 0.11, "rates": {"100 °C": {"prefactor_THz": 0.13, "log10_of_the_rate_per_second": {"r²SCAN": -4.3, "HSE06": -4.0, "DD-PBE0": -3.7, "HISS": -3.2, "HSE06, relaxed": -4.0}, "range_in_decades": 1.1, "H's_rate_over_D's": 0.9}, "250 °C": {"prefactor_THz": 0.23, "log10_of_the_rate_per_second": {"r²SCAN": 0.4, "HSE06": 0.6, "DD-PBE0": 0.8, "HISS": 1.1, "HSE06, relaxed": 0.6}, "range_in_decades": 0.8, "H's_rate_over_D's": 1.1}, "400 °C": {"prefactor_THz": 0.29, "log10_of_the_rate_per_second": {"r²SCAN": 2.9, "HSE06": 3.1, "DD-PBE0": 3.3, "HISS": 3.5, "HSE06, relaxed": 3.1}, "range_in_decades": 0.6, "H's_rate_over_D's": 1.2}}}]}], "note_on_the_runs": "A run of rough relaxations has up to four, with the time of all and the steps of the longest.", "run_times": ["rough r²SCAN relaxations of a search, in our DFT code, 9 runs (182 atoms): 202 to 1,254 s each on 4 vCPUs (AMD EPYC).", "rough r²SCAN bands, with their saddles and descents, in our DFT code, 28 runs (182 atoms): 470 to 9,339 s each on 4 vCPUs (AMD EPYC, Intel Xeon).", "r²SCAN saddle search and single point, in our DFT code, 3 runs (182 atoms): 377 to 423 s each on 8 vCPUs (AMD EPYC, Intel Xeon).", "single points in HSE06, DD-PBE0, HISS, with the search for lower states, in our DFT code, 6 runs (182 atoms): 42 to 68 s each on one H100.", "HSE06 saddle search and single point, in our DFT code, 2 runs (182 atoms): 30 to 43 s each on one H100.", "r²SCAN relaxation and single point, in our DFT code, 3 runs (182 atoms): 186 to 350 s each on 8 vCPUs (AMD EPYC, Intel Xeon).", "HSE06 relaxation and single point, in our DFT code, 3 runs (182 atoms): 24 to 34 s each on one H100.", "the whole cell's rough r²SCAN force constants, by finite differences, in our DFT code, 4 runs (182 atoms): 199 to 227 s each on one H100."]}